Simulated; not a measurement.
{"material": "Fm-3m CdO(100) on I4/mmm Sr₂ZnN₂(001)", "family": "junctions of semiconductors and insulators", "design": {"substrate": "Sr2ZnN2", "film": "CdO", "fit": 1}, "method": "One abrupt interface between two stoichiometric slabs in vacuum, at 0 K, with the film strained to the substrate. Indices are on the axes of each space group's standard setting. Each crystal was relaxed beforehand in r²SCAN+rVV10 in VASP. The learned potential PET-MAD ranked its faces and endings, and with D3 chose the arrangement, and but for magnetic metals and some other magnets set the film's thinning and inner displacements and each slab's far face, which DFT holds as they are. r²SCAN+rVV10 in our DFT code (PAW, 480 eV, dipole correction) relaxed up to 6 Å on each side of the interface, and the same atoms of each slab alone, for up to three pairs of endings. The values are those of the pair with the highest work of separation less the cost of its two cuts, which is the potential's less what the bare slabs gain in DFT. Band edges are those of the unstrained bulk crystals in HSE06, plus any spin–orbit shift from r²SCAN in VASP, lined up by the atoms' potentials in each slab's middle, and followed to the interface along any field there.", "check_against_measurements": {"summary": "The valence offsets were compared with published measurements on 103 pairs, whatever face was measured, and the conduction offsets on 40, many of them derived from measured gaps. They were 0.91 and 0.93 eV off (root mean square). Half of the valence offsets were within 0.38 eV, but 19 missed by over 1 eV, and the worst by 3.9 eV. Sorted afterwards, those with a face that is said to be made neutral by a partly filled plane, or with a warning of a field, did no better than predicting no change, and those with a gap of over 6 eV were about 1.2 eV off. The work and the dipole are unchecked. About a fifth of the library was added after this comparison: most of its magnets, ordered alloys and semimetals, every crystal of over 24 atoms, and those with Pr, Nd or a noble gas.", "properties": {"valence offset": {"bar": "missed, with a mean error in a change of 0.92 eV, against a bar of 0.35 and 1.76 for predicting no change", "least_change_taken_as_resolved": "0.95 eV"}, "conduction offset": {"bar": "missed, with a mean error in a change of 0.70 eV, against a bar of 0.35 and 1.42 for predicting no change", "least_change_taken_as_resolved": "0.95 eV"}}}, "known_limit": "Our DFT code often warns that a k-mesh, which is shifted off Γ, lacks the crystal's symmetry. For 107 bulk crystals with that warning, the HSE06 gaps were within 0.1 eV of VASP's. Its effect on the slabs is untested.", "warnings": ["Nothing tests how far the two crystals would react in time, or whether this interface could be grown. Other faces, endings or oxygen contents can give very different values."], "caution": "Some of these results are doubtful; see the notes after them.", "substrate": {"formula": "Sr2ZnN2", "space_group": "I4/mmm", "lattice_lengths_A": [3.841, 3.841, 12.784], "face": "(001)", "cells_in_the_ending": 1, "outer_planes_before_relaxing": "SrN, Zn at 2.0 Å", "on_the_relaxed_bare_face": "each element's outermost atom lies at a depth of 0.0 Å for Sr, 0.2 Å for N and 2.1 Å for Zn", "hse06_gap_eV": 1.62, "r2scan_rvv10_gap_without_spin_orbit_coupling_eV": 1.08, "spin_orbit_coupling_included": true, "bare_ionisation_energy_eV": 2.22, "bare_electron_affinity_eV": 0.6}, "film": {"formula": "CdO", "space_group": "Fm-3m", "lattice_lengths_A": [4.706, 4.706, 4.706], "face": "(100)", "cells_in_the_ending": 1, "outer_planes_before_relaxing": "CdO, CdO at 2.4 Å", "on_the_relaxed_bare_face": "each element's outermost atom lies at a depth of 0.0 Å for O and 0.0 Å for Cd", "note": "The lattice lengths are the unstrained crystal's, and the bare levels the strained film's.", "hse06_gap_eV": 0.88, "r2scan_rvv10_gap_without_spin_orbit_coupling_eV": 0.06, "spin_orbit_coupling_included": true, "bare_ionisation_energy_eV": 5.69, "bare_electron_affinity_eV": 4.81}, "fit": "5 cells of CdO(100) on 4 of Sr₂ZnN₂(001), with [031] along [010], in 59.0 Å² and 180 atoms; the film is strained by +3.2% and +3.2% in the plane and −2.7% along its normal", "values": {"valence_offset_eV": -0.7, "conduction_offset_eV": -1.44, "work_of_separation_J_per_m2": 1.14, "shortest_distance_across_A": 2.42, "interface_dipole_eV": 2.77, "alignment": "staggered (type II), with the lower conduction edge in CdO and the higher valence edge in Sr₂ZnN₂"}, "standard_errors": {"valence_offset_eV": 0.2, "conduction_offset_eV": 0.2, "interface_dipole_eV": 0.2}, "definitions": {"valence_offset_eV": "The film's valence edge less the substrate's.", "conduction_offset_eV": "The film's conduction edge less the substrate's.", "work_of_separation_J_per_m2": "The energy to part the interface into two relaxed slabs, with the film still strained.", "shortest_distance_across_A": "The shortest distance between an atom of the substrate and one of the film.", "interface_dipole_eV": "How far joining raises the film's levels against the substrate's, from where a common vacuum level puts them.", "standard_errors": "Rough allowances for tied endings, a field in a slab, charge in r²SCAN's bands or a semimetal's gap on the k-mesh. They aren't statistical, and leave out the method's own error."}, "search": ["the learned potential PET-MAD, with D3's dispersion, relaxed 32 placings, and has a work of separation of 1.10 J/m² for this one", "Sr₂ZnN₂ ends, before relaxing and in one cell of its face, in SrN, Zn at 2.0 Å", "CdO ends, before relaxing and in one cell of its face, in CdO, CdO at 2.4 Å"], "other_endings": [], "bonding": "shortest distance across 2.42 Å (O–Sr, the film's atom first); contacts within 1.17 times their covalent radii and 0.7 Å of both atoms' shortest: O–Sr 8.5 per nm² at 2.42–2.67 Å, Cd–N 6.8 per nm² at 2.43 Å, Cd–Sr 8.5 per nm² at 2.82–3.09 Å", "structure": {"cell_A": [[7.682, 0.0, 0.0], [0.0, 7.682, 0.0], [0.0, 0.0, 60.48]], "symbols": "Sr N Zn N Sr Sr N Zn N Sr Sr N Zn N Sr Sr N Zn N Sr Sr N Zn N Sr Sr N Zn N Sr Sr N Zn N Sr Sr N Zn N Sr Sr N Zn N Sr Sr N Zn N Sr Sr N Zn N Sr Sr N Zn N Sr Sr N Zn N Sr Sr N Zn N Sr Sr N Zn N Sr Sr N Zn N Sr Cd O Cd O Cd O Cd O Cd O Cd O Cd O Cd O Cd O Cd O Cd O Cd O Cd O Cd O Cd O Cd O Cd O Cd O Cd O Cd O Cd O Cd O Cd O Cd O Cd O Cd O Cd O Cd O Cd O Cd O Cd O Cd O Cd O Cd O Cd O Cd O Cd O Cd O Cd O Cd O Cd O Cd O Cd O Cd O Cd O Cd O Cd O Cd O Cd O Cd O", "substrate_atoms": 80, "positions_from_the_learned_potential_A": [[3.85, 3.84, 7.15], [1.92, 1.92, 7.44], [1.92, 1.92, 9.26], [1.92, 1.92, 11.09], [3.84, 3.84, 11.27], [1.92, 1.92, 13.61], [3.84, 3.84, 13.81], [3.84, 3.84, 15.64], [3.84, 3.84, 17.46], [1.92, 1.92, 17.66], [3.84, 3.84, 20.01], [1.92, 1.92, 20.2], [1.92, 1.92, 22.03], [1.92, 1.92, 23.86], [3.84, 3.84, 24.05], [1.92, 1.92, 26.39], [3.83, 3.85, 26.55], [7.61, 7.68, 28.39], [7.52, 7.68, 30.19], [1.93, 1.96, 30.35], [3.85, 0.0, 7.15], [1.92, 5.76, 7.44], [1.92, 5.76, 9.26], [1.92, 5.76, 11.09], [3.84, 7.68, 11.27], [1.92, 5.76, 13.61], [3.84, 7.68, 13.81], [3.84, 7.68, 15.64], [3.84, 7.68, 17.46], [1.92, 5.76, 17.66], [3.84, 7.68, 20.01], [1.92, 5.76, 20.2], [1.92, 5.76, 22.03], [1.92, 5.76, 23.86], [3.84, 7.68, 24.05], [1.92, 5.76, 26.42], [3.85, 0.01, 26.56], [0.0, 3.88, 28.37], [0.04, 3.92, 30.17], [1.87, 5.76, 30.68], [0.01, 3.84, 7.15], [5.77, 1.92, 7.44], [5.76, 1.92, 9.26], [5.76, 1.92, 11.09], [7.68, 3.84, 11.27], [5.76, 1.92, 13.61], [7.68, 3.84, 13.81], [7.68, 3.84, 15.64], [7.68, 3.84, 17.46], [5.76, 1.92, 17.66], [7.68, 3.84, 20.01], [5.76, 1.92, 20.2], [5.76, 1.92, 22.03], [5.76, 1.92, 23.86], [7.68, 3.84, 24.05], [5.76, 1.92, 26.42], [7.68, 3.84, 26.55], [3.82, 7.61, 28.38], [3.75, 7.51, 30.18], [5.75, 1.87, 30.68], [0.01, 0.0, 7.15], [5.77, 5.76, 7.44], [5.76, 5.76, 9.26], [5.76, 5.76, 11.09], [7.68, 7.68, 11.27], [5.76, 5.76, 13.61], [7.68, 7.68, 13.81], [7.68, 7.68, 15.64], [7.68, 7.68, 17.46], [5.76, 5.76, 17.66], [7.68, 7.68, 20.01], [5.76, 5.76, 20.2], [5.76, 5.76, 22.03], [5.76, 5.76, 23.86], [7.68, 7.68, 24.05], [5.76, 5.76, 26.38], [0.01, 0.0, 26.57], [3.89, 3.81, 28.37], [3.95, 3.72, 30.16], [5.73, 5.71, 30.23], [2.66, 4.15, 53.3], [3.43, 6.46, 53.33], [3.43, 6.45, 51.05], [2.66, 4.15, 51.04], [2.66, 4.15, 48.77], [3.43, 6.46, 48.77], [3.43, 6.46, 46.48], [2.66, 4.15, 46.48], [2.66, 4.15, 44.2], [3.43, 6.46, 44.2], [3.43, 6.46, 41.91], [2.66, 4.15, 41.91], [2.66, 4.15, 39.62], [3.43, 6.46, 39.62], [3.43, 6.46, 37.33], [2.66, 4.15, 37.33], [2.55, 4.24, 35.06], [3.53, 6.51, 34.96], [3.84, 7.07, 32.67], [2.16, 4.04, 32.72], [4.2, 1.08, 53.3], [4.96, 3.38, 53.33], [4.97, 3.38, 51.05], [4.2, 1.08, 51.04], [4.2, 1.08, 48.77], [4.97, 3.38, 48.77], [4.97, 3.38, 46.48], [4.2, 1.08, 46.48], [4.2, 1.08, 44.2], [4.97, 3.38, 44.2], [4.97, 3.38, 41.91], [4.2, 1.08, 41.91], [4.2, 1.08, 39.62], [4.97, 3.38, 39.62], [4.97, 3.38, 37.33], [4.2, 1.08, 37.33], [4.3, 1.19, 35.06], [4.91, 3.48, 34.97], [4.35, 3.79, 32.67], [4.13, 1.57, 32.75], [7.27, 2.61, 53.3], [0.35, 4.92, 53.33], [0.36, 4.92, 51.05], [7.27, 2.61, 51.04], [7.27, 2.61, 48.77], [0.36, 4.92, 48.77], [0.36, 4.92, 46.48], [7.27, 2.61, 46.48], [7.27, 2.61, 44.2], [0.36, 4.92, 44.2], [0.36, 4.92, 41.91], [7.27, 2.61, 41.91], [7.27, 2.61, 39.62], [0.36, 4.92, 39.62], [0.36, 4.92, 37.33], [7.27, 2.61, 37.33], [7.16, 2.51, 35.06], [0.26, 4.86, 34.97], [7.64, 4.32, 32.66], [7.32, 2.14, 32.75], [1.13, 7.22, 53.3], [1.89, 1.85, 53.33], [1.89, 1.84, 51.05], [1.12, 7.22, 51.04], [1.12, 7.22, 48.77], [1.89, 1.85, 48.77], [1.89, 1.85, 46.48], [1.12, 7.22, 46.48], [1.12, 7.22, 44.2], [1.89, 1.85, 44.2], [1.89, 1.85, 41.91], [1.12, 7.22, 41.91], [1.12, 7.22, 39.62], [1.89, 1.85, 39.62], [1.89, 1.85, 37.33], [1.12, 7.22, 37.33], [1.23, 7.1, 35.07], [1.9, 1.87, 35.23], [1.88, 1.81, 33.15], [1.6, 7.25, 32.77], [5.74, 5.69, 53.3], [6.5, 0.31, 53.33], [6.5, 0.31, 51.05], [5.73, 5.69, 51.04], [5.73, 5.69, 48.77], [6.5, 0.31, 48.77], [6.5, 0.31, 46.48], [5.73, 5.69, 46.48], [5.73, 5.69, 44.2], [6.5, 0.31, 44.2], [6.5, 0.31, 41.91], [5.73, 5.69, 41.91], [5.73, 5.69, 39.62], [6.5, 0.31, 39.62], [6.5, 0.31, 37.33], [5.73, 5.69, 37.33], [5.73, 5.69, 35.07], [6.56, 0.22, 34.96], [7.1, 7.6, 32.66], [5.73, 5.69, 32.63]], "relaxed_positions_A": [[3.85, 3.84, 7.15], [1.92, 1.92, 7.44], [1.92, 1.92, 9.26], [1.92, 1.92, 11.09], [3.84, 3.84, 11.27], [1.92, 1.92, 13.61], [3.84, 3.84, 13.81], [3.84, 3.84, 15.64], [3.84, 3.84, 17.46], [1.92, 1.92, 17.66], [3.84, 3.84, 20.01], [1.92, 1.92, 20.2], [1.92, 1.92, 22.03], [1.92, 1.92, 23.86], [3.84, 3.84, 24.05], [1.92, 1.92, 26.37], [3.83, 3.84, 26.58], [7.61, 7.66, 28.4], [7.56, 7.68, 30.22], [1.92, 1.91, 30.3], [3.85, 0.0, 7.15], [1.92, 5.76, 7.44], [1.92, 5.76, 9.26], [1.92, 5.76, 11.09], [3.84, 7.68, 11.27], [1.92, 5.76, 13.61], [3.84, 7.68, 13.81], [3.84, 7.68, 15.64], [3.84, 7.68, 17.46], [1.92, 5.76, 17.66], [3.84, 7.68, 20.01], [1.92, 5.76, 20.2], [1.92, 5.76, 22.03], [1.92, 5.76, 23.86], [3.84, 7.68, 24.05], [1.92, 5.76, 26.42], [3.84, 0.01, 26.59], [-0.01, 3.89, 28.4], [0.03, 3.9, 30.21], [1.89, 5.73, 30.67], [0.01, 3.84, 7.15], [5.77, 1.92, 7.44], [5.76, 1.92, 9.26], [5.76, 1.92, 11.09], [7.68, 3.84, 11.27], [5.76, 1.92, 13.61], [7.68, 3.84, 13.81], [7.68, 3.84, 15.64], [7.68, 3.84, 17.46], [5.76, 1.92, 17.66], [7.68, 3.84, 20.01], [5.76, 1.92, 20.2], [5.76, 1.92, 22.03], [5.76, 1.92, 23.86], [7.68, 3.84, 24.05], [5.76, 1.92, 26.42], [7.68, 3.83, 26.58], [3.83, 7.6, 28.4], [3.77, 7.53, 30.22], [5.75, 1.88, 30.67], [0.01, 0.0, 7.15], [5.77, 5.76, 7.44], [5.76, 5.76, 9.26], [5.76, 5.76, 11.09], [7.68, 7.68, 11.27], [5.76, 5.76, 13.61], [7.68, 7.68, 13.81], [7.68, 7.68, 15.64], [7.68, 7.68, 17.46], [5.76, 5.76, 17.66], [7.68, 7.68, 20.01], [5.76, 5.76, 20.2], [5.76, 5.76, 22.03], [5.76, 5.76, 23.86], [7.68, 7.68, 24.05], [5.76, 5.76, 26.36], [0.01, -0.0, 26.59], [3.9, 3.82, 28.4], [3.93, 3.74, 30.21], [5.74, 5.72, 30.22], [2.67, 4.16, 53.27], [3.43, 6.47, 53.3], [3.43, 6.46, 51.02], [2.66, 4.16, 51.01], [2.66, 4.16, 48.74], [3.43, 6.46, 48.74], [3.43, 6.46, 46.45], [2.66, 4.16, 46.45], [2.66, 4.16, 44.16], [3.43, 6.46, 44.16], [3.43, 6.46, 41.88], [2.66, 4.16, 41.88], [2.66, 4.16, 39.59], [3.43, 6.46, 39.59], [3.43, 6.46, 37.3], [2.66, 4.16, 37.3], [2.56, 4.27, 35.02], [3.54, 6.53, 34.96], [3.85, 7.1, 32.6], [2.16, 4.09, 32.76], [4.2, 1.09, 53.27], [4.97, 3.39, 53.3], [4.97, 3.39, 51.02], [4.2, 1.09, 51.01], [4.2, 1.09, 48.74], [4.97, 3.39, 48.74], [4.97, 3.39, 46.45], [4.2, 1.09, 46.45], [4.2, 1.09, 44.16], [4.97, 3.39, 44.16], [4.97, 3.39, 41.88], [4.2, 1.09, 41.88], [4.2, 1.09, 39.59], [4.97, 3.39, 39.59], [4.97, 3.39, 37.3], [4.2, 1.09, 37.3], [4.32, 1.2, 35.03], [4.9, 3.5, 34.96], [4.34, 3.82, 32.6], [4.14, 1.6, 32.76], [7.28, 2.62, 53.27], [0.36, 4.93, 53.3], [0.36, 4.93, 51.02], [7.27, 2.62, 51.01], [7.27, 2.62, 48.74], [0.36, 4.93, 48.74], [0.36, 4.93, 46.45], [7.27, 2.62, 46.45], [7.27, 2.62, 44.16], [0.36, 4.93, 44.16], [0.36, 4.93, 41.88], [7.27, 2.62, 41.88], [7.27, 2.62, 39.59], [0.36, 4.93, 39.59], [0.36, 4.93, 37.3], [7.27, 2.62, 37.3], [7.16, 2.52, 35.03], [0.26, 4.86, 34.96], [7.63, 4.31, 32.6], [7.32, 2.13, 32.77], [1.13, 7.23, 53.27], [1.89, 1.86, 53.3], [1.9, 1.85, 51.02], [1.13, 7.23, 51.01], [1.13, 7.23, 48.74], [1.9, 1.86, 48.74], [1.9, 1.86, 46.45], [1.13, 7.23, 46.45], [1.13, 7.23, 44.16], [1.9, 1.86, 44.16], [1.9, 1.86, 41.88], [1.13, 7.23, 41.88], [1.13, 7.23, 39.59], [1.9, 1.86, 39.59], [1.9, 1.86, 37.3], [1.13, 7.23, 37.3], [1.23, 7.11, 35.03], [1.9, 1.86, 35.2], [1.89, 1.85, 33.12], [1.63, 7.28, 32.77], [5.74, 5.7, 53.27], [6.5, 0.32, 53.3], [6.5, 0.32, 51.02], [5.73, 5.7, 51.01], [5.74, 5.7, 48.74], [6.5, 0.32, 48.74], [6.5, 0.32, 46.45], [5.74, 5.7, 46.45], [5.74, 5.7, 44.16], [6.5, 0.32, 44.16], [6.5, 0.32, 41.88], [5.74, 5.7, 41.88], [5.74, 5.7, 39.59], [6.5, 0.32, 39.59], [6.5, 0.32, 37.3], [5.74, 5.7, 37.3], [5.74, 5.7, 35.03], [6.57, 0.22, 34.96], [7.13, 7.59, 32.61], [5.74, 5.7, 32.64]], "largest_force_eV_per_A": 0.025}, "notes_on_the_results": {"warnings": ["Alone, the slab of Sr₂ZnN₂ has states deep in its gap, as a face that isn't fully reconstructed does. Its bare levels, the dipole and the work may therefore be far from a real surface's, and so may the line-up where the crystals hardly bond.", "The slab of CdO carries a field, by which its levels are put 0.17 eV lower at the interface than in its middle. The values are less sure for that.", "r²SCAN all but closes CdO's gap, so its edges are less sure.", "In r²SCAN's narrower gaps the two crystals' bands overlap, so charge that passes between them may make the offsets too small."]}, "run_times": ["structure search with the learned potential PET-MAD and D3 (180 atoms): 199 s on 16 vCPUs (AMD EPYC).", "r²SCAN+rVV10 potentials and edges of a bulk crystal in our DFT code, 2 runs (2 to 5 atoms): 4 to 6 s each on 16 vCPUs (AMD EPYC).", "HSE06 band edges of a bulk crystal in our DFT code, 2 runs (2 to 5 atoms): 5 to 6 s each on 16 vCPUs (AMD EPYC).", "r²SCAN+rVV10 relaxation of a slab in our DFT code, 3 runs (80 to 180 atoms): 48 to 896 s each on 16 vCPUs (Intel Xeon).", "r²SCAN+rVV10 single point of a slab in our DFT code (180 atoms): 367 s on 60 vCPUs (Intel Xeon).", "r²SCAN+rVV10 single point of a slab in our DFT code, 2 runs (80 to 100 atoms): 99 to 182 s each on 16 vCPUs (Intel Xeon)."]}